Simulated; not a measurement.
{"material": "amorphous Si₆₄Al₃₆ oxynitride with 13% N", "family": "silicate, aluminate and oxynitride glasses", "design": {"Al": 36, "Mg": 0, "Sr": 0, "La": 0, "Y": 0, "Sc": 0, "Ta": 0, "Ti": 0, "nitrogen": 13}, "nominal_atomic_percent": {"Si": 23.63, "Al": 13.29, "O": 54.88, "N": 8.2}, "method": "One small cell of this glass, which a learned potential quenched from the melt. r²SCAN in the DFT code relaxed the atoms without spin, in a cell whose volume the potential had set, and HSE06 was run on the result. A gap lies between a cell's highest filled and lowest empty levels at Γ, so tail and defect states count. The formation energy is from the elements' crystals and O₂ and N₂ molecules, with no correction. The quench is many orders of magnitude faster than any real melt's, and the glass has no hydrogen or pores, so a deposited film may be denser or lighter. This composition may crystallise, unmix or lose nitrogen when it is really melted.", "check_against_measurements": "None of these values has been checked against measurements.", "atoms_in_the_cell": {"Al": 10, "N": 6, "O": 44, "Si": 19}, "shows_crystalline_order": false, "formation_energy_ev_per_atom": -2.722, "r2scan_gap_ev": 4.072, "hse06_gap_ev": 5.011, "relaxation": {"converged": true, "steps": 5, "energy_change_ev": -0.072, "largest_force_left_ev_per_angstrom": 0.044}, "structure_from_the_learned_potential": {"cubic_cell_side_angstrom": 10.168, "positions_angstrom": {"Al": [[8.195, 7.4, 4.017], [7.217, 5.184, 8.527], [4.531, 1.229, 2.113], [0.049, 8.774, 2.015], [9.744, 6.332, 8.56], [2.411, 7.591, 7.838], [3.969, 3.239, 9.941], [4.224, 9.961, 8.77], [1.717, 2.248, 1.622], [5.233, 5.521, 2.032]], "N": [[3.579, 6.75, 9.03], [4.02, 6.898, 1.873], [0.636, 7.765, 8.277], [3.058, 6.299, 6.639], [0.654, 9.401, 0.416], [5.143, 2.327, 0.843]], "O": [[9.135, 0.987, 5.364], [2.742, 0.802, 1.728], [6.95, 2.217, 4.588], [2.191, 6.43, 4.013], [8.654, 9.332, 8.804], [9.261, 3.007, 3.569], [2.953, 4.098, 5.184], [6.825, 6.052, 1.688], [2.465, 3.268, 2.772], [4.399, 2.045, 3.863], [3.953, 8.396, 4.114], [10.072, 9.964, 3.223], [10.071, 4.344, 1.395], [1.952, 8.461, 2.294], [4.844, 4.53, 3.382], [8.245, 6.365, 9.698], [1.207, 9.837, 5.558], [8.92, 7.522, 2.146], [7.331, 1.042, 10.013], [0.755, 0.337, 8.11], [2.127, 3.271, 0.169], [0.618, 5.297, 5.833], [0.074, 1.846, 1.456], [9.145, 8.442, 5.032], [0.413, 4.867, 8.992], [6.593, 8.014, 3.908], [3.75, 3.95, 8.122], [6.9, 3.646, 9.284], [5.017, 2.354, 6.362], [8.436, 5.825, 4.662], [7.748, 2.979, 1.486], [7.147, 8.545, 0.535], [5.742, 5.644, 7.731], [5.888, 9.561, 8.605], [4.37, 4.861, 0.505], [3.93, 1.595, 8.715], [3.451, 9.295, 10.167], [3.014, 9.368, 7.485], [1.843, 5.879, 0.764], [8.775, 3.519, 6.003], [5.369, 9.993, 2.58], [8.586, 5.634, 7.359], [2.465, 1.74, 6.636], [5.532, 0.015, 5.155]], "Si": [[5.548, 1.607, 5.028], [2.243, 9.537, 0.986], [0.113, 9.241, 8.959], [3.406, 6.253, 0.439], [7.221, 9.681, 9.506], [5.423, 9.091, 3.906], [9.269, 3.012, 1.957], [2.182, 5.559, 5.414], [6.748, 2.503, 0.29], [1.823, 0.252, 6.914], [1.039, 4.575, 0.25], [3.742, 2.46, 7.328], [9.163, 5.091, 5.874], [9.905, 9.828, 4.807], [3.069, 7.479, 3.117], [4.132, 5.67, 7.818], [3.629, 3.59, 3.797], [8.544, 2.399, 4.869], [7.751, 7.111, 0.959]]}}, "structure_relaxed_by_dft": {"cubic_cell_side_angstrom": 10.168, "positions_angstrom": {"Al": [[8.184, 7.4, 4.051], [7.213, 5.163, 8.53], [4.514, 1.229, 2.111], [0.048, 8.766, 2.035], [9.75, 6.339, 8.542], [2.398, 7.577, 7.84], [3.957, 3.241, 9.944], [4.239, 9.944, 8.768], [1.695, 2.235, 1.61], [5.238, 5.524, 2.017]], "N": [[3.555, 6.74, 9.026], [4.036, 6.917, 1.867], [0.627, 7.784, 8.268], [3.056, 6.297, 6.624], [0.647, 9.37, 0.422], [5.134, 2.327, 0.845]], "O": [[9.117, 0.975, 5.361], [2.728, 0.799, 1.709], [6.958, 2.232, 4.587], [2.195, 6.439, 3.998], [8.651, 9.352, 8.787], [9.284, 2.998, 3.564], [2.913, 4.105, 5.142], [6.833, 6.043, 1.66], [2.474, 3.257, 2.74], [4.405, 2.065, 3.861], [3.965, 8.378, 4.145], [10.087, 9.949, 3.247], [10.048, 4.337, 1.363], [1.972, 8.475, 2.306], [4.821, 4.565, 3.374], [8.269, 6.367, 9.7], [1.188, 9.825, 5.594], [8.925, 7.51, 2.168], [7.346, 1.038, 10.046], [0.776, 0.362, 8.146], [2.112, 3.262, 0.161], [0.602, 5.34, 5.814], [0.049, 1.841, 1.435], [9.147, 8.423, 5.067], [0.438, 4.889, 8.973], [6.595, 8.033, 3.896], [3.743, 3.942, 8.115], [6.895, 3.631, 9.296], [5.035, 2.378, 6.362], [8.399, 5.801, 4.658], [7.723, 2.977, 1.515], [7.18, 8.555, 0.552], [5.738, 5.639, 7.748], [5.9, 9.548, 8.626], [4.372, 4.865, 0.495], [3.97, 1.585, 8.703], [3.446, 9.29, 10.162], [3.024, 9.364, 7.487], [1.858, 5.854, 0.783], [8.802, 3.512, 6.004], [5.347, 9.997, 2.579], [8.584, 5.624, 7.354], [2.481, 1.734, 6.637], [5.538, 0.03, 5.155]], "Si": [[5.552, 1.627, 5.025], [2.239, 9.523, 0.98], [0.104, 9.254, 8.953], [3.407, 6.251, 0.443], [7.234, 9.685, 9.518], [5.416, 9.098, 3.914], [9.258, 3.015, 1.947], [2.174, 5.572, 5.399], [6.745, 2.495, 0.302], [1.831, 0.258, 6.934], [1.031, 4.58, 0.237], [3.756, 2.454, 7.334], [9.156, 5.09, 5.863], [9.896, 9.814, 4.83], [3.09, 7.484, 3.121], [4.13, 5.683, 7.809], [3.624, 3.601, 3.772], [8.553, 2.398, 4.865], [7.773, 7.11, 0.963]]}}, "run_times": ["a learned potential's quench at 7 K/ps in LAMMPS, 4 melts to a run, 4 runs (398 to 401 atoms): 4,184 to 5,324 s each on 4 vCPUs (AMD EPYC).", "a learned potential's quench of 6 small cells in LAMMPS (81 atoms): 309 s on 4 vCPUs (AMD EPYC).", "r²SCAN relaxation, 6 runs (79 to 81 atoms): 14 to 48 s each on 16 vCPUs (AMD EPYC, Intel Xeon).", "r²SCAN single point, 6 runs (79 to 81 atoms): 6 to 17 s each on 16 vCPUs (AMD EPYC, Intel Xeon).", "HSE06 single point, 6 runs (79 to 81 atoms): 16 to 50 s each on 16 vCPUs (AMD EPYC, Intel Xeon)."]}